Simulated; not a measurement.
{"formula": "P2Se7", "space_group": "P-1", "property": "effective masses", "method": {"name": "r²SCAN+rVV10 without spin–orbit coupling or phonons, as the bare bands' conductivity masses, averaged over each edge's carriers at 300 K", "program": "The DFT code and BoltzTraP2 26.3.1", "known_error": "In our tests against HSE06 with spin–orbit coupling, r²SCAN's mean masses were 8% off for the electrons of 12 semiconductors and 13% off for the holes of nine, which were mostly too light."}, "notes": ["A carrier's mass is the harmonic mean over directions.", "The distance to the next band is the least at one k-point, among the states within 0.1 eV of the edge.", "Coordinates of k are in the reciprocal axes of the conventional cell.", "The remaining notes are on the crystal's structure and ground state.", "The gap in r²SCAN+rVV10 is typically 20 to 30% too narrow, by our tests."], "values": {"electron_mass_mₑ": 2.1, "electron_masses_by_direction_mₑ": {"at 10° from the normal to the bc plane": 1.2, "at 5° from b": 2.4, "at 13° from the normal to the ab plane": 7.7}, "electron_density_of_states_mass_mₑ": 4.7, "effective_density_of_conduction_states_at_300_K_per_cm3": 2.5e+20, "conduction_bottom_at": "near k = (−0.41, 0.03, 0.07)", "distance_to_the_next_conduction_band_eV": 0.01, "hole_mass_mₑ": 1.5, "hole_masses_by_direction_mₑ": {"at 7° from b": 0.58, "at 9° from a": 4.2, "at 9° from the normal to the ab plane": 8.8}, "hole_density_of_states_mass_mₑ": 2.7, "effective_density_of_valence_states_at_300_K_per_cm3": 1.1e+20, "valence_top_at": "near k = (0.05, −0.03, 0.23)", "distance_to_the_next_valence_band_eV": 0.1}, "structure": {"cell": {"a": 6.372, "b": 6.687, "c": 11.609, "alpha": 83.8, "beta": 92.15, "gamma": 85.25}, "sites": [["P", "2i", 0.0542, 0.177, 0.0683], ["P", "2i", 0.3693, 0.2041, 0.5078], ["Se", "2i", 0.1386, 0.7534, 0.7796], ["Se", "2i", 0.1605, 0.8369, 0.0933], ["Se", "2i", 0.2439, 0.2694, 0.6802], ["Se", "2i", 0.2646, 0.4512, 0.386], ["Se", "2i", 0.2746, 0.8939, 0.4672], ["Se", "2i", 0.2934, 0.3773, 0.0524], ["Se", "2i", 0.3942, 0.9811, 0.7973]], "relaxed_in": "r²SCAN+rVV10", "starting_structure": "a guess, made by putting other elements into another crystal's structure, and relaxing or resizing it with learned potentials"}, "ground_state": {"method": "r²SCAN+rVV10", "program": "dft", "energy_above_hull_meV_per_atom": 0, "magnetic_order": "none"}, "notes_on_the_results": {"notes": ["The conduction band comes within 0.02 eV of its bottom at the zone-boundary point k = (0.5, 0, −0.5) too."]}, "run_times": {"this_property": ["r²SCAN+rVV10 single point with band energies, 7 runs (18 atoms, 24 k-points): from 8 s (bands at 2 k-points) to 47 s (bands at 320 k-points) on 16 vCPUs (AMD EPYC), summing to 3.3 min.", "BoltzTraP2, band interpolation and Boltzmann transport (18 atoms, 7 bands, 604 irreducible k-points): 21 s on 4 vCPUs (AMD EPYC).", "Together these used 54 vCPU-minutes."]}}